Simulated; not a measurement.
{"property": "local vibrational modes of a defect", "host": "4H-SiC", "formula": "SiC", "defect": "a vacancy of C paired with an interstitial H", "symbol": "v_C–H_i", "charge": "+3", "space_group_of_the_host": "P6_3mc", "series": ["Local modes of an interstitial H paired with another defect, in 4H-SiC", "Local modes of v_C–H_i in 4H-SiC, by charge", "Local modes of v_C–H_i(+3) across hosts"], "method": "Every value is calculated by DFT, and not measured, in the plane-wave PAW program VASP 6.6.1, and is in the meta-GGA r²SCAN unless it's under another method's name. The cell has 96 sites, on the lattice of r²SCAN in our DFT code, with one mean-value k-point, a cutoff of 500 eV and the PAW files C_GW_new, H_GW and Si. Its charge has a uniform background, and its forces no correction for that. Each run began with a rough one in PBEsol, from neutral atoms, whose mismatch in charge can set off a BRMIX warning there. The form and spin that it starts from were the lowest at this charge in HSE06, in a search of many sites, shapes and spins in our DFT code, on an earlier build, in which this charge is stable for some Fermi levels. That leaves out states whose carrier spreads into the host's bands. Such a search misses a lower form in about 4% of cases. r²SCAN relaxed that start, and moved the light atom (H#1) by ±0.02 Å along three axes. The other force constants began as the perfect supercell's in r²SCAN, with guessed springs for new bonds. Those that a local mode needs were then calculated, by further moves along it, until at least 95% of it lay along calculated moves. That analysis is by our own code. To compare methods, the screened hybrid HSE06 and the GGAs PBEsol and RPBE were each set to relax the defect in that cell, and to move it there along the highest of those modes, up to three (only the highest of a degenerate set), allowing for a small change in their shape. All keep that one lattice. Each method's own would change its values. There is no dispersion term, spin–orbit coupling, temperature or zero-point expansion of the lattice.", "lab_check": "For modes of H, r²SCAN passed a check against 43 measured lines, mostly stretches, in Si, Ge, III–V and II–VI compounds and oxides. Taking the anharmonic fundamental where one is given, it was 3.3% off on average and 12% at worst, and its changes between defects in one host were 15% off, with the right sign in all 61 that were over 3%. Ten of those stretches have only a harmonic value, which was 5% too high on average. With the same anharmonic shifts, HSE06 was about 4% off (mostly too high), PBEsol 6% (mostly too low) and RPBE 3%. Over both H and heavier atoms, 45 isotope shifts were 4.6% off. Most of the measured lines were read in abstracts, reviews and tables, and no mode in a gap of the host's bands was among them.", "known_error": "In 95 defects in oxides, nitrides and other crystals with wide gaps, a cell of about twice this size changed local modes by 0.5% on average and 2.6% at most, but for one that relaxed otherwise. A 2×2×2 k-mesh changed those of about 120 defects by 0.2% on average and 3% at most. Harder PAW files at 950 eV changed 115 defects' modes by 0.5% on average and 7% at most. Moving every atom changed three defects' by at most 0.2%. A mode near a band's edge can count as local in one cell and not in another, and one can be missed if it's weakly localised, above all in a gap, or if it lies mostly on a displaced neighbour. Under 1,000 cm⁻¹ HSE06's values, which come from its forces, are now and then rough. ", "definitions": "A local mode here lies outside the perfect crystal's phonon bands (over 1% above their top, or in a gap and 2.5% clear of them), and has at least 30% of its kinetic energy on the light atoms and their neighbours. The defect's other atoms may have modes of their own, which are given apart, and only where they were calculated and lie over 2% above the bands. The point group is that of the atoms within about 3 Å of the defect, to 0.05 Å. Modes that it makes degenerate are given as one, at their mean, since the cell's shape and its k-points can split them, and can lower the point group too. Wavenumbers are harmonic unless they're called anharmonic, and are for each element's commonest isotope. Whether a mode shows in infrared absorption or Raman scattering isn't calculated. A light atom's force constants and own wavenumbers are with every other atom held, along its three principal axes, and aren't lines of a spectrum. Its quartiles are those of the wavenumbers among which its kinetic energy along that axis is shared once all atoms move. Inside the host's bands these are rough, since they rest mostly on the perfect crystal's force constants, and are no sharp lines. A small v is a vacancy.", "notes": ["PBEsol has no values, as by our test it relaxed to another structure, or put the unpaired electrons elsewhere.", "RPBE has no values, as by our test it relaxed to another structure, or put the unpaired electrons elsewhere."], "structure_in_r²SCAN": {"shape": "One H lies between the sites, with 2 Si at 1.77 to 2.11 Å. A 4-fold site of C is empty, 0.32 Å from the H.", "point_group": "C1, but within 0.15 Å of Cs", "atoms_Å": {"H#1": "0.000 0.000 0.000", "Si#2": "-0.071 -1.703 0.468", "Si#3": "1.662 1.205 0.495"}, "largest_force_left_eV/Å": 0.007}, "electrons_in_r²SCAN": {"net_spin_μB": 0, "least_gap_within_one_spin_at_the_k_point_eV": 2.12, "energies_of_other_net_spins_above_it_unrelaxed_eV": {"2 μB": 2.16}}, "top_of_the_host's_phonon_bands_in_r²SCAN": "956 cm⁻¹, from the force constants of a perfect cell of 160 sites. Those lack the long-range field of the longest longitudinal optical waves, which may lie higher, or in a gap. Without that field a gap among the optical bands can also close, and a mode in it then isn't listed.", "local_modes": [{"r²SCAN_wavenumber_cm⁻¹": 990, "degeneracy": 1, "lies": "4% above the host's phonon bands, but so near them that the longest longitudinal optical waves, which the cell lacks, may reach it", "shares_of_its_kinetic_energy": {"H#1": 0.65}, "moves_for_a_longest_of_1": {"H#1": "-0.06 0.81 -0.58"}, "changes_of_bonds_with_those_moves": {"H#1–Si#2": 0.93, "H#1–Si#3": -0.26}, "direction_of_H#1's_move": "54° from the c axis", "isotopes_in_r²SCAN": [{"change": "D in place of H at H#1", "no_value": "It then mixes with other modes, or no longer counts as local."}], "by_method_cm⁻¹": {"r²SCAN": 990, "HSE06": 1048}, "methods'_range_as_%_of_their_mean": 5.7}], "light_atoms_in_r²SCAN": [{"atom": "H#1", "neighbours_Å": {"Si#2": 1.767, "Si#3": 2.112}, "angle_between_them_°": 121, "principal_axes": [{"axis": "0.08 -0.73 0.68", "force_constant_eV/Å²": 3.23, "own_wavenumber_cm⁻¹": 934, "quartiles_cm⁻¹": [920, 990, 990]}, {"axis": "-0.21 0.66 0.73", "force_constant_eV/Å²": 2.08, "own_wavenumber_cm⁻¹": 749, "quartiles_cm⁻¹": [650, 780, 830]}, {"axis": "0.97 0.20 0.10", "force_constant_eV/Å²": 1.29, "own_wavenumber_cm⁻¹": 590, "quartiles_cm⁻¹": [520, 570, 610]}], "harmonic_zero_point_energy_saved_by_D_meV": 40}], "bonds_by_method_Å": {"H#1–Si#2": {"r²SCAN": 1.767, "HSE06": 1.745}}, "host_crystal": {"primitive_cell_Å": ["3.0779 0.0000 0.0000", "-1.5390 2.6655 0.0000", "0.0000 0.0000 10.0772"], "supercell_matrices": {"96 sites": [[4, 2, 0], [-2, 2, 0], [1, 2, 1]]}}, "run_times": ["r²SCAN relaxation, force constants and local modes, in VASP, in the small cell (96 atoms): 1,611 s on 16 vCPUs (AMD EPYC).", "HSE06 relaxation and displacements, in VASP, in the small cell (96 atoms): 1,000 s on 32 vCPUs (AMD EPYC).", "PBEsol relaxation and displacements, in VASP, in the small cell (96 atoms): 447 s on 16 vCPUs (AMD EPYC).", "RPBE relaxation and displacements, in VASP, in the small cell (96 atoms): 439 s on 16 vCPUs (AMD EPYC).", "r²SCAN single point at another spin, in VASP, in the small cell (96 atoms): 145 s on 16 vCPUs (AMD EPYC)."]}